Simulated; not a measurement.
{"subject": "Diffusion of Ti along the coincidence interface of Ru(0001) with Ti-terminated TiN(111)", "series": ["Solutes and the host's own atoms diffusing along the coincidence interface of Ru(0001) with Ti-terminated TiN(111), in which the moving element changes", "Diffusion of Ti along interfaces of Ru (hcp), in which the liner or cap changes"], "method": "Plane-wave PAW r²SCAN, at a cutoff of 510 eV, with no spin–orbit coupling, zero-point energy, tunnelling or entropy. The periodic cell has 187 sites and one defect, 10.8 Å from its images. Its size is fixed, as are the atoms at its second interface, 12.9 Å away through the Ru and 9.5 Å on the other side. The perfect crystal's cell has 96 sites, and meshes that are about as dense. A learned potential proposed the defect's forms and the hops between them, some of several atoms at once, from 4.5 Å into the Ru, where heights are negative, to 1.0 Å beyond the interface. The guest wasn't tried on the sites of the TiN or inside that, where it may lie lower. An optimiser of ours then relaxed on r²SCAN's forces the forms that might be lowest, and the forms and saddles of the lowest routes, aiming at 0.03 eV/Å, on 4 k-points and with a Gaussian smearing of 0.25 eV. Those runs had no spin. It passed by those of the host's hops that the potential, corrected by the case's DFT results, put about 0.3 eV or more under their route's top. Hops in which atoms pass from site to site in a ring round the cell were left out. Each relaxed hop was traced from end to end, in steps that move no atom by more than about 1 Å, so a short one may have no points but its ends and its top. No frequencies were calculated. Each energy is a single point on 25 k-points, with a search for lower electronic states, extrapolated from a smearing of 0.15 eV. There the program solves a few k-points and interpolates to the rest, and the search's trials take a coarser mesh. The other methods are such single points on r²SCAN's deciding structures, on 25 k-points, scaled to their own volume of Ru: PBEsol (480 eV, lengths × 0.9954) and RPBE (480 eV, lengths × 1.0116). Lengths, charges and moments are r²SCAN's. A route is a chain of hops that carries Ti on without end, at least partly along the named direction, and its migration barrier is its highest point over that defect's lowest form. A guest and its vacancy or extra atom travel together, within about half the cell's width, so routes on which they part are left out. Each activation energy counts from the lowest state in its own cell, so where the interface binds the mover it can have a higher one than the crystal and still carry more. An activation energy adds the cost of forming that defect from the lowest state of Ti in the same cell, with the host's atoms taken from or given to the perfect crystal.", "known_errors": "In random cases without a gap, a second search, twice as hard and on another potential, changed the easiest direction's value by 0.03 eV on average (2% of the mean value), and by over 0.1 eV in 4 of 32, and the other direction's by 0.02 eV on average (1% of the mean value), and by over 0.1 eV in 3 of 32. In tests, mostly of metals' grain boundaries, a new search in a cell of about twice the area changed the easiest direction's value by 0.15 eV on average (8% of the mean value), and by over 0.1 eV in 7 of 12, and the other direction's by 0.13 eV on average (6% of the mean value), and by over 0.1 eV in 3 of 11. One ordered boundary or interface at 0 K isn't a real one, which is more disordered and has many routes.", "lab_check": "This sort missed its lab check, of activation energies along wires' interfaces. Differences between liners or caps were off by 0.39 eV, or 128% of their measured size. Real liners and caps are often amorphous, and ours are crystals.", "clean_interface": {"method": "r²SCAN", "surface_cells_of_wire_and_partner": [16, 13], "angle_between_their_shortest_lattice_vectors_deg": 13.9, "wire_strain_percent": 0, "partner_principal_strains_percent": [0.3, 0.3], "wire_thickness_A": 12.9, "partner_thickness_A": 9.5, "wire_atoms_in_a_full_layer": 16, "wire_atoms_added_at_the_interface": 0, "wires_outer_layers": [{"atoms": 16, "spacing_from_the_partners_first_layer_A": 2.24}], "pairs_across_the_interface": {"Ru-N": {"shortest_A": 3.45}, "Ru-Ti": {"shortest_A": 2.41, "within_3.67_A": {"pairs_per_nm2": 53.3, "mean_A": 2.99}}}, "work_of_separation_J_m2": 5.19, "work_of_parting_one_layer_within_the_wire_J_m2": 4.95, "found_by": "learned potentials' searches over translations and the number of the wire's atoms, with the lowest forms relaxed in r²SCAN. The orientation and termination were chosen, and the interface was kept sharp."}, "in_the_perfect_crystal": [{"defect": "Ti on a site", "searched": {"PET-MAD": {"starts": 5, "forms": 1}, "r²SCAN": {"forms": 1}}, "forms": [{"form": "A", "Ti": {"neighbours_A": {"Ru": [2.66, 2.66, 2.66, 2.66, 2.66, 2.66, 2.72, 2.73, 2.73, 2.73, 2.73, 2.73]}, "next_atom_beyond_those_A": 3.77, "Voronoi_volume_A3": 13.8, "from_the_nearest_Ru_site_A": 0.0, "Bader_charge_e": 1.46}, "over_the_lowest_form_eV": {"r²SCAN": 0.0}}], "lowest_form_over_the_lowest_state_of_Ti_here_eV": {"r²SCAN": 0.0, "PBEsol": 0.0, "RPBE": 0.0}}, {"defect": "Ti in place of Ru, with one Ru vacancy", "searched": {"PET-MAD": {"starts": 40, "forms": 15, "paths": 51}, "r²SCAN": {"forms": 9, "paths": 2, "further_tops_looked_at": 6}}, "forms": [{"form": "A", "Ti": {"neighbours_A": {"Ru": [2.61, 2.61, 2.65, 2.65, 2.72, 2.72, 2.72, 2.75, 2.75, 2.78, 2.78]}, "next_atom_beyond_those_A": 3.67, "Voronoi_volume_A3": 15.2, "from_the_nearest_Ru_site_A": 0.13, "Bader_charge_e": 1.45}, "emptiest_Ru_site_before_it_was_emptied": {"neighbours_A": {"Ru": [2.64, 2.64, 2.64, 2.64, 2.64, 2.64, 2.7, 2.7, 2.7, 2.7, 2.7, 2.7]}, "next_atom_beyond_those_A": 3.78, "Voronoi_volume_A3": 13.5}, "nearest_atom_to_that_site_now_A": 2.51, "Ti_to_that_A": 2.51, "over_the_lowest_form_eV": {"r²SCAN": 0.0}}, {"form": "B", "Ti": {"neighbours_A": {"Ru": [2.62, 2.62, 2.65, 2.67, 2.67, 2.7, 2.7, 2.71, 2.76, 2.8, 2.87]}, "next_atom_beyond_those_A": 3.66, "Voronoi_volume_A3": 15.2, "from_the_nearest_Ru_site_A": 0.13, "Bader_charge_e": 1.45}, "emptiest_Ru_site_before_it_was_emptied": {"neighbours_A": {"Ru": [2.64, 2.64, 2.64, 2.64, 2.64, 2.64, 2.7, 2.7, 2.7, 2.7, 2.7, 2.7]}, "next_atom_beyond_those_A": 3.78, "Voronoi_volume_A3": 13.5}, "nearest_atom_to_that_site_now_A": 2.58, "Ti_to_that_A": 2.58, "over_the_lowest_form_eV": {"r²SCAN": 0.07}}, {"form": "C", "Ti": {"neighbours_A": {"Ru": [2.66, 2.66, 2.66, 2.66, 2.67, 2.67, 2.72, 2.72, 2.72, 2.72, 2.72, 2.73]}, "next_atom_beyond_those_A": 3.77, "Voronoi_volume_A3": 13.8, "from_the_nearest_Ru_site_A": 0.0, "Bader_charge_e": 1.46}, "emptiest_Ru_site_before_it_was_emptied": {"neighbours_A": {"Ru": [2.64, 2.64, 2.64, 2.64, 2.64, 2.64, 2.7, 2.7, 2.7, 2.7, 2.7, 2.7]}, "next_atom_beyond_those_A": 3.78, "Voronoi_volume_A3": 13.5}, "nearest_atom_to_that_site_now_A": 2.6, "Ti_to_that_A": 6.58, "over_the_lowest_form_eV": {"r²SCAN": 0.07}}, {"form": "D", "Ti": {"neighbours_A": {"Ru": [2.66, 2.66, 2.66, 2.66, 2.66, 2.66, 2.71, 2.71, 2.72, 2.72, 2.74, 2.74]}, "next_atom_beyond_those_A": 3.77, "Voronoi_volume_A3": 13.8, "from_the_nearest_Ru_site_A": 0.01, "Bader_charge_e": 1.45}, "emptiest_Ru_site_before_it_was_emptied": {"neighbours_A": {"Ru": [2.64, 2.64, 2.64, 2.64, 2.64, 2.64, 2.7, 2.7, 2.7, 2.7, 2.7, 2.7]}, "next_atom_beyond_those_A": 3.78, "Voronoi_volume_A3": 13.5}, "nearest_atom_to_that_site_now_A": 2.61, "Ti_to_that_A": 4.69, "over_the_lowest_form_eV": {"r²SCAN": 0.08}}], "lowest_form_over_the_lowest_state_of_Ti_here_eV": {"r²SCAN": 2.77, "PBEsol": 2.97, "RPBE": 2.6}, "main_hops": [{"hop": 1, "between_forms": ["A", "A"], "atoms_that_move_A": [["Ti", 2.38]], "Ti_at_the_top": {"neighbours_A": {"Ru": [2.43, 2.44, 2.44, 2.44]}, "next_atom_beyond_those_A": 2.99, "Voronoi_volume_A3": 17.2, "Bader_charge_e": 1.43}, "top_over_its_two_ends_eV": {"r²SCAN": [0.69, 0.69]}, "top_over_the_lowest_form_eV": {"r²SCAN": 0.69}}, {"hop": 2, "between_forms": ["A", "B"], "atoms_that_move_A": [["Ru", 2.65]], "Ru_at_the_top": {"neighbours_A": {"Ti": [2.38], "Ru": [2.44, 2.48, 2.5]}, "next_atom_beyond_those_A": 2.92, "Voronoi_volume_A3": 17.2, "Bader_charge_e": -0.14}, "top_over_its_two_ends_eV": {"r²SCAN": [2.29, 2.22]}, "top_over_the_lowest_form_eV": {"r²SCAN": 2.29}}], "lowest_route_in_any_direction": {"hops_in_a_repeat": 6, "repeat_A": 4.26, "highest_hop": 2, "migration_barrier_eV": {"r²SCAN": 2.29, "PBEsol": 2.35, "RPBE": 2.13}}}, {"defect": "Ti as an interstitial, or on a site beside an interstitial Ru atom", "not_calculated": "The learned potential put this defect's forms, and any routes that it found, over 1 eV above another's."}], "at_the_interface": [{"defect": "Ti on a site", "searched": {"PET-MAD": {"starts": 28, "forms": 12}, "r²SCAN": {"forms": 5}}, "forms": [{"form": "A", "Ti": {"height_A": -3.18, "neighbours_A": {"Ru": [2.57, 2.68, 2.68, 2.69, 2.7, 2.7, 2.71, 2.71, 2.72, 2.73, 2.74, 2.74]}, "next_atom_beyond_those_A": 3.72, "Voronoi_volume_A3": 13.8, "from_the_nearest_Ru_site_A": 0.07, "Bader_charge_e": 1.46}, "over_the_lowest_form_eV": {"r²SCAN": 0.0}}, {"form": "B", "Ti": {"height_A": -3.18, "neighbours_A": {"Ru": [2.63, 2.63, 2.69, 2.69, 2.7, 2.7, 2.71, 2.71, 2.72, 2.72, 2.72, 2.74]}, "next_atom_beyond_those_A": 3.63, "Voronoi_volume_A3": 13.9, "from_the_nearest_Ru_site_A": 0.06, "Bader_charge_e": 1.46}, "over_the_lowest_form_eV": {"r²SCAN": 0.03}}, {"form": "C", "Ti": {"height_A": -3.14, "neighbours_A": {"Ru": [2.63, 2.63, 2.63, 2.71, 2.71, 2.71, 2.71, 2.71, 2.71, 2.73, 2.73, 2.73]}, "next_atom_beyond_those_A": 3.74, "Voronoi_volume_A3": 13.8, "from_the_nearest_Ru_site_A": 0.08, "Bader_charge_e": 1.46}, "over_the_lowest_form_eV": {"r²SCAN": 0.06}}], "lowest_form_over_the_lowest_state_of_Ti_here_eV": {"r²SCAN": 0.0, "PBEsol": 0.0, "RPBE": 0.0}}, {"defect": "Ti in place of Ru, with one Ru vacancy", "searched": {"PET-MAD": {"starts": 292, "forms": 265, "paths": 625}, "r²SCAN": {"forms": 27, "paths": 16, "further_tops_looked_at": 4}}, "forms": [{"form": "A", "Ti": {"height_A": -3.2, "neighbours_A": {"Ru": [2.48, 2.62, 2.62, 2.64, 2.67, 2.69, 2.71, 2.72, 2.75, 2.76, 2.8]}, "next_atom_beyond_those_A": 3.6, "Voronoi_volume_A3": 14.5, "from_the_nearest_Ru_site_A": 0.11, "Bader_charge_e": 1.44}, "emptiest_Ru_site_before_it_was_emptied": {"height_A": -1.21, "neighbours_A": {"Ti": [2.41], "Ru": [2.59, 2.59, 2.63, 2.67, 2.67, 2.68, 2.68, 2.69, 2.75]}, "next_atom_beyond_those_A": 3.48, "Voronoi_volume_A3": 14.1}, "nearest_atom_to_that_site_now_A": 2.17, "Ti_to_that_A": 2.53, "over_the_lowest_form_eV": {"r²SCAN": 0.0}}, {"form": "B", "Ti": {"height_A": -3.17, "neighbours_A": {"Ru": [2.57, 2.69, 2.69, 2.69, 2.69, 2.7, 2.71, 2.71, 2.71, 2.73, 2.73, 2.74]}, "next_atom_beyond_those_A": 3.71, "Voronoi_volume_A3": 13.9, "from_the_nearest_Ru_site_A": 0.11, "Bader_charge_e": 1.46}, "emptiest_Ru_site_before_it_was_emptied": {"height_A": -1.21, "neighbours_A": {"Ti": [2.41], "Ru": [2.59, 2.59, 2.63, 2.67, 2.67, 2.68, 2.68, 2.69, 2.75]}, "next_atom_beyond_those_A": 3.48, "Voronoi_volume_A3": 14.1}, "nearest_atom_to_that_site_now_A": 2.18, "Ti_to_that_A": 5.85, "over_the_lowest_form_eV": {"r²SCAN": 0.04}}, {"form": "C", "Ti": {"height_A": -2.99, "neighbours_A": {"Ru": [2.61, 2.63, 2.64, 2.66, 2.71, 2.74, 2.75, 2.79, 2.82, 2.85, 2.87]}, "next_atom_beyond_those_A": 3.57, "Voronoi_volume_A3": 15.8, "from_the_nearest_Ru_site_A": 0.3, "Bader_charge_e": 1.46}, "emptiest_Ru_site_before_it_was_emptied": {"height_A": -1.11, "neighbours_A": {"Ti": [2.45, 3.07, 3.12], "Ru": [2.62, 2.66, 2.67, 2.67, 2.69, 2.7, 2.72, 2.74, 2.79]}, "next_atom_beyond_those_A": 3.69, "Voronoi_volume_A3": 14.2}, "nearest_atom_to_that_site_now_A": 2.29, "Ti_to_that_A": 2.33, "over_the_lowest_form_eV": {"r²SCAN": 0.54}}, {"form": "D", "Ti": {"height_A": -3.16, "neighbours_A": {"Ru": [2.56, 2.65, 2.68, 2.69, 2.7, 2.71, 2.74, 2.76, 2.77, 2.78, 2.81]}, "next_atom_beyond_those_A": 3.55, "Voronoi_volume_A3": 15.3, "from_the_nearest_Ru_site_A": 0.16, "Bader_charge_e": 1.45}, "emptiest_Ru_site_before_it_was_emptied": {"height_A": -3.25, "neighbours_A": {"Ru": [2.62, 2.63, 2.63, 2.65, 2.65, 2.69, 2.7, 2.7, 2.7, 2.7, 2.7, 2.72]}, "next_atom_beyond_those_A": 3.68, "Voronoi_volume_A3": 13.5}, "nearest_atom_to_that_site_now_A": 2.55, "Ti_to_that_A": 2.57, "over_the_lowest_form_eV": {"r²SCAN": 0.88}}, {"form": "E", "Ti": {"height_A": -3.21, "neighbours_A": {"Ru": [2.62, 2.64, 2.66, 2.66, 2.68, 2.69, 2.72, 2.73, 2.74, 2.77, 2.85]}, "next_atom_beyond_those_A": 3.62, "Voronoi_volume_A3": 15.1, "from_the_nearest_Ru_site_A": 0.1, "Bader_charge_e": 1.45}, "emptiest_Ru_site_before_it_was_emptied": {"height_A": -3.24, "neighbours_A": {"Ru": [2.62, 2.62, 2.62, 2.64, 2.68, 2.69, 2.69, 2.7, 2.7, 2.7, 2.71, 2.72]}, "next_atom_beyond_those_A": 3.74, "Voronoi_volume_A3": 13.5}, "nearest_atom_to_that_site_now_A": 2.54, "Ti_to_that_A": 2.61, "over_the_lowest_form_eV": {"r²SCAN": 0.95}}], "lowest_form_over_the_lowest_state_of_Ti_here_eV": {"r²SCAN": 1.63, "PBEsol": 1.75, "RPBE": 1.54}, "main_hops": [{"hop": 1, "between_forms": ["E", "D"], "atoms_that_move_A": [["Ti", 2.48]], "Ti_at_the_top": {"height_A": -3.16, "neighbours_A": {"Ru": [2.36, 2.46, 2.5, 2.51, 2.81, 2.9, 2.93, 2.94]}, "next_atom_beyond_those_A": 3.39, "Voronoi_volume_A3": 17.1, "Bader_charge_e": 1.44}, "top_over_its_two_ends_eV": {"r²SCAN": [0.85, 0.92]}, "top_over_the_lowest_form_eV": {"r²SCAN": 1.8}}, {"hop": 2, "between_forms": ["one that isn't listed", "one that isn't listed"], "atoms_that_move_A": [["Ru", 2.39]], "Ru_at_the_top": {"height_A": -2.2, "neighbours_A": {"Ti": [2.43], "Ru": [2.45, 2.48, 2.48]}, "next_atom_beyond_those_A": 2.83, "Voronoi_volume_A3": 16.6, "Bader_charge_e": -0.26}, "top_over_the_lowest_form_eV": {"r²SCAN": 2.44}}, {"hop": 3, "between_forms": ["one that isn't listed", "one that isn't listed"], "atoms_that_move_A": [["Ru", 2.49]], "Ru_at_the_top": {"height_A": -2.16, "neighbours_A": {"Ti": [2.43], "Ru": [2.48, 2.56, 2.57]}, "next_atom_beyond_those_A": 2.86, "Voronoi_volume_A3": 17.4, "Bader_charge_e": -0.21}, "top_over_the_lowest_form_eV": {"r²SCAN": 2.45}}, {"hop": 4, "between_forms": ["C", "D"], "atoms_that_move_A": [["Ru", 2.83]], "Ru_at_the_top": {"height_A": -2.14, "neighbours_A": {"Ti": [2.35], "Ru": [2.48, 2.5, 2.53]}, "next_atom_beyond_those_A": 2.86, "Voronoi_volume_A3": 16.9, "Bader_charge_e": -0.28}, "top_over_its_two_ends_eV": {"r²SCAN": [1.95, 1.62]}, "top_over_the_lowest_form_eV": {"r²SCAN": 2.49}}], "lowest_route_along_[2-1-10]": {"hops_in_a_repeat": 30, "repeat_A": {"[2-1-10]": 5.41, "[01-10]": 9.37}, "highest_hop": 4, "migration_barrier_eV": {"r²SCAN": 2.49, "PBEsol": 2.57, "RPBE": 2.3}}, "lowest_route_along_[01-10]": {"hops_in_a_repeat": 30, "repeat_A": {"[2-1-10]": 5.41, "[01-10]": 9.37}, "highest_hop": 4, "migration_barrier_eV": {"r²SCAN": 2.49, "PBEsol": 2.57, "RPBE": 2.3}}}, {"defect": "Ti as an interstitial, or on a site beside an interstitial Ru atom", "not_calculated": "The learned potential put this defect's forms, and any routes that it found, over 1 eV above another's."}], "result": {"in the perfect crystal": {"carried_in_r²SCAN_by": "Ti in place of Ru, with one Ru vacancy", "activation_energy_eV": {"r²SCAN": 5.06, "PBEsol": 5.33, "RPBE": 4.73}}, "along [2-1-10]": {"carried_in_r²SCAN_by": "Ti in place of Ru, with one Ru vacancy", "activation_energy_eV": {"r²SCAN": 4.12, "PBEsol": 4.32, "RPBE": 3.84}}, "along [01-10]": {"carried_in_r²SCAN_by": "Ti in place of Ru, with one Ru vacancy", "activation_energy_eV": {"r²SCAN": 4.12, "PBEsol": 4.32, "RPBE": 3.84}}, "segregation_energy_eV_negative_if_bound": {"r²SCAN": -0.21, "PBEsol": -0.2, "RPBE": -0.18}, "easiest_top_over_the_lowest_state_in_the_perfect_crystal_eV": {"r²SCAN": 3.92, "PBEsol": 4.12, "RPBE": 3.65}, "easiest_direction_less_the_perfect_crystal_eV": {"r²SCAN": -0.94, "PBEsol": -1.0, "RPBE": -0.89}, "agreement": "The methods agree on the sign. In r²SCAN, PBEsol and RPBE the activation energy is lower along the interface. They span 0.11 eV, or 11% of the largest.", "with_the_segregation_energy_counted": {"about": "That difference plus the segregation energy is the change in the activation energy of the flux of Ti, while it's dilute and in equilibrium with the perfect crystal. A strongly bound one soon fills its sites, and then gains less.", "easiest_direction_less_the_perfect_crystal_eV": {"r²SCAN": -1.14, "PBEsol": -1.2, "RPBE": -1.07}, "agreement": "The methods agree on the sign. In r²SCAN, PBEsol and RPBE that flux has a lower activation energy along the interface. They span 0.13 eV, or 11% of the largest."}, "log10_rates": {"about": "The common logarithm of (kT/h) exp(−E/kT), per second, with that activation energy as E. The prefactor is assumed, and entropies and correlation are left out, so it may be off by a few powers of ten.", "at_100_C": {"easiest direction": {"r²SCAN": -42.8, "PBEsol": -45.5, "RPBE": -39.0, "spread": 6.5}, "perfect crystal": {"r²SCAN": -55.4, "PBEsol": -59.1, "RPBE": -51.0, "spread": 8.1}}, "at_400_C": {"easiest direction": {"r²SCAN": -17.7, "PBEsol": -19.2, "RPBE": -15.6, "spread": 3.6}, "perfect crystal": {"r²SCAN": -24.7, "PBEsol": -26.8, "RPBE": -22.3, "spread": 4.5}}}}, "structures": {"of": "Ti in place of Ru, with one Ru vacancy, at the interface, relaxed in r²SCAN", "cell_A": [[10.8172, 0.0, 0.0], [-5.4086, 9.368, 0.0], [5.4086, -3.1227, 22.3658]], "interface_at_z_A": 11.18, "symbols": "N N N N N N N N N N N N N Ti Ti Ti Ti Ti Ti Ti Ti Ti Ti Ti Ti Ti Ru Ru Ru Ru Ru Ru Ru Ru Ru Ru Ru Ru Ru Ru Ru Ru Ti Ti Ti Ti Ti Ti Ti Ti Ti Ti Ti Ti Ti N N N N N N N N N N N N N Ti Ti Ti Ti Ti Ti Ti Ti Ti Ti Ti Ti Ti N N N N N N N N N N N N N Ti Ti Ti Ti Ti Ti Ti Ti Ti Ti Ti Ti Ti Ru Ru Ru Ru Ru Ru Ru Ru Ru Ru Ru Ru Ru Ru Ru Ru Ru Ru Ru Ru Ru Ru Ru Ru Ru Ru Ru Ru Ru Ru Ru Ru Ru Ru Ru Ru Ru Ru Ru Ru Ru Ru Ru Ru Ru Ru Ru Ru Ru Ru Ru Ru Ru Ru Ru Ru Ru Ru Ru Ru Ru Ru Ru Ru Ru Ru Ru Ru Ru Ru Ru Ru Ru Ru Ru Ru Ru Ru Ti", "lowest_form_A": [[9.99, 3.34, 18.35], [12.06, 1.21, 18.32], [2.09, 4.08, 18.36], [14.12, -0.96, 18.36], [4.12, 1.94, 18.35], [5.0, 4.84, 18.37], [0.02, 6.22, 18.4], [6.19, -0.24, 18.4], [7.04, 2.65, 18.37], [7.91, 5.51, 18.37], [8.33, -2.35, 18.4], [9.15, 0.51, 18.36], [11.24, -1.65, 18.35], [8.7, 2.21, 19.55], [10.82, 0.04, 19.5], [11.66, 2.86, 19.5], [12.87, -2.19, 19.55], [2.87, 0.72, 19.5], [3.78, 3.61, 19.55], [9.57, 5.0, 19.54], [4.91, -1.5, 19.53], [5.77, 1.47, 19.54], [6.65, 4.33, 19.54], [1.76, 5.74, 19.53], [7.88, -0.61, 19.53], [4.61, 6.52, 19.54], [1.18, 5.91, 21.86], [5.34, -1.08, 21.86], [3.97, 1.2, 21.75], [2.53, 3.52, 21.76], [3.86, 5.81, 21.76], [8.02, -1.2, 21.86], [6.76, 1.18, 21.76], [5.32, 3.51, 21.74], [6.6, 5.89, 21.74], [10.68, -1.15, 21.75], [9.41, 1.17, 21.76], [8.02, 3.59, 21.74], [9.32, 6.0, 21.76], [13.42, -1.06, 21.76], [12.06, 1.21, 21.77], [10.7, 3.58, 21.75], [7.52, 7.24, 12.28], [9.52, 5.09, 12.29], [5.01, -1.39, 12.34], [0.74, 2.98, 12.31], [1.65, 5.82, 12.32], [7.9, -0.72, 12.32], [2.96, 0.84, 12.27], [3.74, 3.68, 12.3], [4.6, 6.49, 12.27], [10.83, -0.01, 12.08], [5.83, 1.51, 12.29], [6.64, 4.36, 12.3], [8.67, 2.17, 12.29], [-1.65, 6.76, 13.49], [0.39, 4.62, 13.49], [1.24, 7.48, 13.51], [2.46, 2.47, 13.44], [3.32, 5.35, 13.48], [9.6, -1.16, 13.42], [4.57, 0.28, 13.48], [5.39, 3.17, 13.47], [6.26, 6.05, 13.45], [12.48, -0.42, 13.39], [7.46, 0.96, 13.48], [8.3, 3.86, 13.47], [10.38, 1.69, 13.39], [7.91, 5.55, 14.67], [9.97, 3.39, 14.67], [-0.0, 6.27, 14.68], [12.04, 1.23, 14.6], [2.07, 4.12, 14.67], [2.91, 7.01, 14.68], [3.32, -0.92, 14.66], [4.14, 1.96, 14.67], [4.99, 4.85, 14.68], [11.23, -1.63, 14.63], [6.22, -0.22, 14.68], [7.05, 2.66, 14.68], [9.16, 0.51, 14.63], [9.56, 5.06, 15.92], [11.64, 2.9, 15.89], [1.66, 5.8, 15.93], [2.9, 0.75, 15.89], [3.73, 3.64, 15.91], [4.58, 6.52, 15.91], [4.98, -1.42, 15.93], [5.8, 1.47, 15.92], [6.65, 4.35, 15.92], [12.89, -2.14, 15.9], [7.9, -0.69, 15.92], [8.72, 2.17, 15.9], [10.81, 0.02, 15.88], [8.31, 3.84, 17.15], [10.39, 1.68, 17.14], [0.41, 4.57, 17.17], [12.48, -0.46, 17.14], [2.48, 2.42, 17.15], [3.33, 5.31, 17.16], [9.15, 6.73, 17.16], [4.56, 0.25, 17.17], [5.38, 3.14, 17.16], [6.25, 6.03, 17.15], [6.65, -1.91, 17.2], [7.47, 0.98, 17.16], [9.56, -1.18, 17.16], [10.68, 0.43, 1.6], [9.36, 2.77, 1.55], [8.01, 5.09, 1.53], [6.64, 7.44, 1.56], [2.59, 0.38, 1.59], [1.27, 2.76, 1.6], [-0.08, 5.09, 1.54], [-1.46, 7.41, 1.54], [5.28, 0.39, 1.54], [3.95, 2.75, 1.55], [2.61, 5.12, 1.54], [1.24, 7.44, 1.51], [7.98, 0.42, 1.53], [6.64, 2.75, 1.53], [5.3, 5.11, 1.52], [3.94, 7.46, 1.54], [9.33, -0.39, 3.65], [7.99, 1.96, 3.67], [6.65, 4.3, 3.65], [5.28, 6.64, 3.65], [1.23, -0.39, 3.7], [-0.11, 1.98, 3.67], [-1.46, 4.31, 3.65], [-2.81, 6.64, 3.65], [3.96, -0.41, 3.65], [2.6, 1.96, 3.67], [1.25, 4.31, 3.66], [-0.11, 6.64, 3.66], [6.64, -0.39, 3.65], [5.31, 1.95, 3.65], [3.95, 4.3, 3.65], [2.59, 6.65, 3.66], [8.0, 0.38, 5.83], [6.66, 2.73, 5.83], [5.3, 5.06, 5.82], [3.94, 7.41, 5.84], [10.69, 0.38, 5.78], [9.35, 2.74, 5.82], [8.0, 5.07, 5.83], [6.64, 7.4, 5.81], [2.6, 0.37, 5.8], [1.24, 2.71, 5.82], [-0.11, 5.07, 5.83], [-1.48, 7.41, 5.84], [5.3, 0.38, 5.83], [3.96, 2.72, 5.82], [2.6, 5.06, 5.83], [1.24, 7.41, 5.83], [9.37, -0.4, 7.94], [8.03, 1.94, 7.96], [6.64, 4.28, 7.96], [5.26, 6.57, 7.96], [10.7, 1.92, 7.92], [9.34, 4.3, 7.94], [7.98, 6.63, 7.94], [3.97, -0.42, 7.94], [2.62, 1.92, 7.91], [1.25, 4.25, 7.93], [-0.12, 6.62, 7.94], [6.66, -0.41, 7.95], [5.32, 1.92, 7.94], [3.95, 4.24, 7.94], [2.58, 6.59, 7.95], [8.05, 0.38, 10.09], [6.7, 2.72, 10.11], [5.26, 4.97, 10.11], [3.88, 7.42, 10.06], [9.45, 2.76, 10.08], [7.98, 5.09, 10.1], [6.51, 7.44, 10.1], [2.48, 0.24, 10.01], [1.27, 2.6, 10.01], [-0.05, 5.08, 10.07], [-1.46, 7.37, 10.08], [5.34, 0.3, 10.08], [3.99, 2.61, 10.09], [2.58, 4.97, 10.09], [1.22, 7.37, 10.07], [11.99, -0.37, 7.99]], "top_of_the_easiest_route_A": [[9.99, 3.34, 18.35], [12.06, 1.21, 18.32], [2.09, 4.08, 18.36], [14.12, -0.96, 18.36], [4.12, 1.94, 18.35], [5.0, 4.84, 18.37], [0.02, 6.22, 18.4], [6.19, -0.24, 18.4], [7.04, 2.65, 18.37], [7.91, 5.51, 18.37], [8.33, -2.35, 18.4], [9.15, 0.51, 18.36], [11.24, -1.65, 18.35], [8.7, 2.21, 19.55], [10.82, 0.04, 19.5], [11.66, 2.86, 19.5], [12.87, -2.19, 19.55], [2.87, 0.72, 19.5], [3.78, 3.61, 19.55], [9.57, 5.0, 19.54], [4.91, -1.5, 19.53], [5.77, 1.47, 19.54], [6.65, 4.33, 19.54], [1.76, 5.74, 19.53], [7.88, -0.61, 19.53], [4.61, 6.52, 19.54], [1.18, 5.91, 21.86], [5.34, -1.08, 21.86], [3.97, 1.2, 21.75], [2.53, 3.52, 21.76], [3.86, 5.81, 21.76], [8.02, -1.2, 21.86], [6.76, 1.18, 21.76], [5.32, 3.51, 21.74], [6.6, 5.89, 21.74], [10.68, -1.15, 21.75], [9.41, 1.17, 21.76], [8.02, 3.59, 21.74], [9.32, 6.0, 21.76], [13.42, -1.06, 21.76], [12.06, 1.21, 21.77], [10.7, 3.58, 21.75], [7.46, 7.19, 12.09], [9.5, 5.07, 12.31], [4.99, -1.42, 12.32], [0.7, 2.93, 12.31], [1.62, 5.79, 12.34], [7.86, -0.74, 12.33], [2.93, 0.79, 12.27], [3.7, 3.64, 12.29], [4.54, 6.43, 12.31], [10.76, -0.06, 12.32], [5.81, 1.49, 12.28], [6.62, 4.34, 12.31], [8.66, 2.17, 12.29], [-1.71, 6.75, 13.45], [0.37, 4.58, 13.49], [1.22, 7.45, 13.51], [2.43, 2.44, 13.44], [3.28, 5.31, 13.5], [9.52, -1.22, 13.49], [4.54, 0.27, 13.46], [5.36, 3.15, 13.47], [6.23, 6.02, 13.45], [12.47, -0.47, 13.39], [7.44, 0.95, 13.48], [8.28, 3.84, 13.48], [10.34, 1.66, 13.44], [7.88, 5.55, 14.65], [9.95, 3.36, 14.68], [-0.02, 6.25, 14.68], [12.03, 1.21, 14.63], [2.05, 4.1, 14.67], [2.88, 6.99, 14.69], [3.28, -0.96, 14.62], [4.12, 1.94, 14.67], [4.96, 4.82, 14.68], [11.22, -1.67, 14.64], [6.2, -0.24, 14.68], [7.03, 2.65, 14.68], [9.11, 0.49, 14.68], [9.54, 5.05, 15.92], [11.62, 2.88, 15.9], [1.64, 5.78, 15.94], [2.89, 0.73, 15.89], [3.72, 3.62, 15.91], [4.57, 6.5, 15.92], [4.96, -1.43, 15.92], [5.79, 1.45, 15.92], [6.64, 4.34, 15.92], [12.88, -2.15, 15.9], [7.88, -0.71, 15.94], [8.7, 2.16, 15.91], [10.8, 0.0, 15.89], [8.31, 3.84, 17.16], [10.38, 1.68, 17.15], [0.4, 4.57, 17.17], [12.48, -0.47, 17.14], [2.47, 2.42, 17.15], [3.32, 5.3, 17.16], [9.14, 6.73, 17.15], [4.56, 0.24, 17.16], [5.38, 3.14, 17.16], [6.24, 6.02, 17.15], [6.64, -1.91, 17.2], [7.46, 0.97, 17.16], [9.56, -1.19, 17.17], [10.7, 0.45, 1.59], [9.37, 2.78, 1.55], [8.03, 5.11, 1.53], [6.65, 7.45, 1.56], [2.61, 0.4, 1.6], [1.28, 2.78, 1.59], [-0.07, 5.1, 1.55], [-1.44, 7.42, 1.53], [5.29, 0.41, 1.53], [3.97, 2.76, 1.55], [2.63, 5.13, 1.54], [1.25, 7.45, 1.5], [7.99, 0.44, 1.53], [6.65, 2.76, 1.52], [5.32, 5.12, 1.54], [3.96, 7.48, 1.53], [9.36, -0.35, 3.64], [8.02, 1.99, 3.65], [6.69, 4.33, 3.64], [5.32, 6.67, 3.68], [1.25, -0.37, 3.67], [-0.09, 2.01, 3.67], [-1.44, 4.34, 3.66], [-2.79, 6.66, 3.65], [3.99, -0.39, 3.66], [2.64, 1.98, 3.67], [1.28, 4.34, 3.66], [-0.08, 6.67, 3.65], [6.67, -0.36, 3.65], [5.33, 1.98, 3.65], [3.98, 4.33, 3.64], [2.62, 6.67, 3.63], [8.04, 0.44, 5.82], [6.69, 2.78, 5.83], [5.36, 5.1, 5.82], [3.96, 7.46, 5.79], [10.71, 0.44, 5.77], [9.39, 2.79, 5.82], [8.04, 5.14, 5.82], [6.71, 7.43, 5.81], [2.66, 0.42, 5.78], [1.3, 2.78, 5.8], [-0.07, 5.11, 5.83], [-1.44, 7.41, 5.81], [5.34, 0.42, 5.83], [4.01, 2.76, 5.81], [2.66, 5.11, 5.83], [1.28, 7.45, 5.82], [9.41, -0.32, 7.93], [8.07, 2.0, 7.94], [6.75, 4.34, 7.98], [12.07, -0.29, 7.79], [10.77, 2.02, 7.88], [9.41, 4.36, 7.95], [7.27, 7.02, 9.04], [3.99, -0.43, 7.93], [2.68, 1.95, 7.88], [1.34, 4.31, 7.93], [-0.05, 6.66, 7.94], [6.72, -0.36, 7.94], [5.38, 1.97, 7.95], [4.01, 4.28, 7.95], [2.62, 6.65, 7.94], [8.1, 0.44, 10.09], [6.76, 2.73, 10.1], [5.41, 5.09, 10.15], [3.97, 7.51, 10.16], [10.79, 0.46, 9.98], [9.55, 2.78, 10.06], [8.12, 5.0, 10.23], [2.58, 0.26, 9.95], [1.42, 2.72, 10.01], [0.05, 5.09, 10.05], [-1.3, 7.38, 10.15], [5.37, 0.32, 10.07], [4.05, 2.63, 10.09], [2.7, 5.08, 10.08], [1.37, 7.43, 10.07], [5.22, 6.65, 7.95]]}, "run_times": ["search for forms and paths on the learned potential PET-MAD, 17 runs (95 to 187 atoms): 2 to 3,744 s each on 8 vCPUs (AMD EPYC, Intel Xeon).", "search for forms and paths on the learned potential PET-MAD, 2 runs (186 to 188 atoms): 4,699 to 6,850 s each on 16 vCPUs (AMD EPYC, Intel Xeon).", "r²SCAN relaxations of forms, paths and saddles in the DFT code, 51 runs (186 to 187 atoms): 310 to 14,850 s each on 16 vCPUs (AMD EPYC, Intel Xeon).", "r²SCAN single point, with a search for lower electronic states, in the DFT code, 12 runs (186 to 187 atoms): 75 to 126 s each on one H100.", "PBEsol stresses of the perfect crystal, for its lattice, in the DFT code (2 atoms): 13 s on 16 vCPUs (AMD EPYC).", "PBEsol single point, with a search for lower electronic states, in the DFT code, 6 runs (186 to 187 atoms): 43 to 55 s each on one H100.", "RPBE stresses of the perfect crystal, for its lattice, in the DFT code (2 atoms): 13 s on 16 vCPUs (AMD EPYC).", "RPBE single point, with a search for lower electronic states, in the DFT code, 6 runs (186 to 187 atoms): 41 to 50 s each on one H100.", "r²SCAN single point, with a search for lower electronic states, in the DFT code (187 atoms): 119 s on one H200.", "PBEsol single point, with a search for lower electronic states, in the DFT code (187 atoms): 71 s on one H200.", "RPBE single point, with a search for lower electronic states, in the DFT code (187 atoms): 74 s on one H200.", "r²SCAN relaxations of forms, paths and saddles in the DFT code, 12 runs (95 to 96 atoms): 220 to 1,265 s each on 8 vCPUs (AMD EPYC, Intel Xeon).", "r²SCAN single point, with a search for lower electronic states, in the DFT code, 8 runs (95 to 96 atoms): 584 to 3,179 s each on 8 vCPUs (AMD EPYC, AMD EPYC 9755, Intel Xeon).", "PBEsol single point, with a search for lower electronic states, in the DFT code, 4 runs (95 to 96 atoms): 355 to 676 s each on 8 vCPUs (AMD EPYC, AMD EPYC 9755).", "RPBE single point, with a search for lower electronic states, in the DFT code, 4 runs (95 to 96 atoms): 338 to 767 s each on 8 vCPUs (AMD EPYC, AMD EPYC 9755)."]}